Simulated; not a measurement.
{"series": "Wet etching by water, helped by ethylenediamine, with 3 further water molecules: Si(OH)–NHSiH₃, with OH or NHSiH₃ on the centre", "what_changes": "the number of NHSiH₃ groups on the centre", "about": "These values are gathered from the members' own records, and the series may have further members that aren't given here. A pair of members is compared in the methods that have both. The methods disagree on it if two put it in opposite orders, each by more than any stated margin, and it's otherwise too close to tell if one is within that margin. Signs are counted likewise. A percentage is null where the mean size is within the margin. Agreement between methods doesn't show that they're right.", "quantities": [{"quantity": "the free-energy barrier at 25 °C, in kJ/mol, as the largest rise from the separate reactants, their complex or an intermediate", "methods_and_checks": ["Each cluster is a free molecule, whose name gives the bond that breaks after a dash, or as atoms 1 and 2 of its SMILES, and one step's rate isn't a film's etch rate. The functionals' values are def2-TZVPD single points by PySCF 2.15.1, in SMD water unless another continuum is named, on B3LYP-D4's structures, which a learned potential proposed, and with B3LYP-D4's vibrations. Any CCSD(T) is Psi4 1.11's DLPNO, with MP2's correction to the basis limit and ωB97M-V's solvation. The separate reactants are the cluster alone, and the etchant with its waters, each at 1 mol/L but for water, which is pure. Every method's barrier is along the path whose top is the lowest found by ωB97M-V, though it may start from a minimum beside that path, and every method's highest free energy is on that same path, which needn't be the lowest by the other methods. These calculations missed their check against measurements. ωB97M-V's barriers are 13 kJ/mol (17%) off on average for molecules in water, and order 49 of 53 clearly different pairs rightly, but its differences are about as far off as the measured ones are large. Against films' etch rates it's 27 kJ/mol (30%) off for Si, Ge and their compounds, and 44 (54%) too low for metals' oxides. It orders only 24 of 35 clear pairs of films rightly, and wrongly makes nitride faster than silica in dilute HF, and Ge slower than Si in H₂O₂.", "Water's own path also runs in such a bath, so a barrier above water's doesn't mean that this etchant slows the step."], "members": [{"member": "Si(OH)₃–NHSiH₃", "note": "Associative.", "ωB97M-V": 68.1, "PBE0-D3(BJ)": 63.1, "r²SCAN-D4": 59.0, "LC-ωPBE-D3(BJ)": 62.8, "ωB97M-V in C-PCM": 67.1}, {"member": "Si(NHSiH₃)₂(OH)–NHSiH₃", "note": "Associative.", "ωB97M-V": 63.4, "LC-ωPBE-D3(BJ)": 65.3, "ωB97M-V in C-PCM": 67.8}]}, {"quantity": "the path's highest free energy above the separate reactants at 25 °C, in kJ/mol", "methods_and_checks": ["Each cluster is a free molecule, whose name gives the bond that breaks after a dash, or as atoms 1 and 2 of its SMILES, and one step's rate isn't a film's etch rate. The functionals' values are def2-TZVPD single points by PySCF 2.15.1, in SMD water unless another continuum is named, on B3LYP-D4's structures, which a learned potential proposed, and with B3LYP-D4's vibrations. Any CCSD(T) is Psi4 1.11's DLPNO, with MP2's correction to the basis limit and ωB97M-V's solvation. The separate reactants are the cluster alone, and the etchant with its waters, each at 1 mol/L but for water, which is pure. Every method's barrier is along the path whose top is the lowest found by ωB97M-V, though it may start from a minimum beside that path, and every method's highest free energy is on that same path, which needn't be the lowest by the other methods. These calculations missed their check against measurements. ωB97M-V's barriers are 13 kJ/mol (17%) off on average for molecules in water, and order 49 of 53 clearly different pairs rightly, but its differences are about as far off as the measured ones are large. Against films' etch rates it's 27 kJ/mol (30%) off for Si, Ge and their compounds, and 44 (54%) too low for metals' oxides. It orders only 24 of 35 clear pairs of films rightly, and wrongly makes nitride faster than silica in dilute HF, and Ge slower than Si in H₂O₂.", "Water's own path also runs in such a bath, so a barrier above water's doesn't mean that this etchant slows the step."], "members": [{"member": "Si(OH)₃–NHSiH₃", "ωB97M-V": 68.1, "PBE0-D3(BJ)": 58.9, "r²SCAN-D4": 51.2, "LC-ωPBE-D3(BJ)": 62.8, "ωB97M-V in C-PCM": 67.1}, {"member": "Si(NHSiH₃)₂(OH)–NHSiH₃", "ωB97M-V": 63.4, "LC-ωPBE-D3(BJ)": 65.3, "ωB97M-V in C-PCM": 67.8}]}]}